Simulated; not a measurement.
{"subject": "Diffusion of the Cu vacancy along the coincidence interface of Al-terminated θ-CuAl2(001) with N-terminated WC-type TaN(0001)", "series": ["Vacancies, alone or with a guest, diffusing along the coincidence interface of Al-terminated θ-CuAl2(001) with N-terminated WC-type TaN(0001), in which the moving element changes", "Diffusion of the Cu vacancy along interfaces of CuAl2 (θ phase), in which the liner or cap changes"], "method": "Plane-wave PAW r²SCAN, at a cutoff of 510 eV, with no spin–orbit coupling, zero-point energy, tunnelling or entropy. The periodic cell has 210 sites and one defect, 8.5 Å from its images. Its size is fixed, as are the atoms at its second interface, 13.8 Å away through the CuAl2 and 9.8 Å on the other side. The perfect crystal's cell has 96 sites, and meshes that are about as dense. A learned potential proposed the defect's forms and the hops between them, some of several atoms at once, from 4.5 Å into the CuAl2, where heights are negative, to 1.0 Å beyond the interface. An optimiser of ours then relaxed on r²SCAN's forces the forms that might be lowest, and the forms and saddles of the lowest routes, aiming at 0.03 eV/Å, on 4 k-points and with a Gaussian smearing of 0.25 eV. Those runs had no spin. Hops in which atoms pass from site to site in a ring round the cell, or that take an antisite about half its width from the rest of the defect, were left out. Each relaxed hop was traced from end to end, in steps that move no atom by more than about 1 Å, so a short one may have no points but its ends and its top. No frequencies were calculated. Each energy is a single point on 24 k-points, with a search for lower electronic states, extrapolated from a smearing of 0.15 eV. There the program solves a few k-points and interpolates to the rest, and the search's trials take a coarser mesh. The other methods are such single points on r²SCAN's deciding structures, on 24 k-points, scaled to their own volume of CuAl2: PBEsol (480 eV, lengths × 1.0011) and RPBE (480 eV, lengths × 1.0199). Lengths, charges and moments are r²SCAN's. A route is a chain of hops that carries the defect on without end, at least partly along the named direction, and its migration barrier is its highest point over that defect's lowest form. Either element could hop into the vacancy, making antisites near it (up to three in the search's starts), so the defect is any such group that lacks one Cu atom, and it travels whole. Routes that need a second vacancy are left out. The clean interface has the crystal's composition, and a strongly bound defect may mean that a real one doesn't. Each migration barrier counts from the lowest state in its own cell, so where the interface binds the mover it can have a higher one than the crystal and still carry more.", "known_errors": "In random cases without a gap, a second search, twice as hard and on another potential, changed the easiest direction's value by 0.03 eV on average (2% of the mean value), and by over 0.1 eV in 4 of 32, and the other direction's by 0.02 eV on average (1% of the mean value), and by over 0.1 eV in 3 of 32. In tests, mostly of metals' grain boundaries, a new search in a cell of about twice the area changed the easiest direction's value by 0.15 eV on average (8% of the mean value), and by over 0.1 eV in 7 of 12, and the other direction's by 0.13 eV on average (6% of the mean value), and by over 0.1 eV in 3 of 11. One ordered boundary or interface at 0 K isn't a real one, which is more disordered and has many routes. ", "lab_check": "This sort missed its lab check, of activation energies along wires' interfaces. Differences between liners or caps were off by 0.39 eV, or 128% of their measured size. Real liners and caps are often amorphous, and ours are crystals.", "clean_interface": {"method": "r²SCAN", "surface_cells_of_wire_and_partner": [3, 15], "angle_between_their_shortest_lattice_vectors_deg": 15.0, "wire_strain_percent": 0, "partner_principal_strains_percent": [0.1, -3.7], "wire_thickness_A": 13.8, "partner_thickness_A": 9.8, "wire_atoms_in_a_full_layer": 18, "wire_atoms_added_at_the_interface": 15, "wires_outer_layers": [{"atoms": 14, "spacing_from_the_partners_first_layer_A": 1.09}], "pairs_across_the_interface": {"Al-N": {"shortest_A": 1.87, "within_2.3_A": {"pairs_per_nm2": 38.9, "mean_A": 1.99}}, "Al-Ta": {"shortest_A": 2.94, "within_3.49_A": {"pairs_per_nm2": 38.9, "mean_A": 3.05}}, "Cu-N": {"shortest_A": 3.08}}, "work_of_parting_one_layer_within_the_wire_J_m2": 2.54, "found_by": "learned potentials' searches over translations and the number of the wire's formula units, with the lowest forms relaxed in r²SCAN. The orientation and termination were chosen, and the interface was kept sharp.", "antisites": "The clean interface already has Cu on or near sites of the crystal's Al (2.6 to 3.2 Å from the plane) and Al on a site of the crystal's Cu (3.6 Å from the plane). Sites here are named by their atoms in the clean cell. So a guest or vacancy in such an atom's place is really on the other sublattice, and its binding includes that antisite's removal, while the other element in its place restores the crystal's order."}, "doubts": ["Some of these results are doubtful; see the notes after them."], "in_the_perfect_crystal": [{"defect": "the Cu vacancy", "searched": {"PET-MAD": {"starts": 156, "forms": 106, "paths": 34}, "r²SCAN": {"forms": 8, "paths": 1}}, "forms": [{"form": "A", "emptiest_Cu_site_before_it_was_emptied": {"neighbours_A": {"Cu": [2.4, 2.4], "Al": [2.56, 2.56, 2.56, 2.56, 2.56, 2.56, 2.56, 2.56]}, "next_atom_beyond_those_A": 4.24, "Voronoi_volume_A3": 12.1}, "nearest_atom_to_that_site_now_A": 2.33, "over_the_lowest_form_eV": {"r²SCAN": 0.0}}, {"form": "B", "antisites": ["Al on Cu, 2.6 Å from the empty site"], "element_of_the_empty_site": "Al", "emptiest_Al_site_before_it_was_emptied": {"neighbours_A": {"Cu": [2.56, 2.56, 2.56, 2.56], "Al": [2.7, 2.85, 2.85, 3.07, 3.07, 3.07, 3.07, 3.19, 3.19, 3.19, 3.19]}, "next_atom_beyond_those_A": 4.24, "Voronoi_volume_A3": 15.6}, "nearest_atom_to_that_site_now_A": 2.33, "over_the_lowest_form_eV": {"r²SCAN": 0.74}}, {"form": "C", "antisites": ["Al on Cu, 4.2 Å from the empty site"], "element_of_the_empty_site": "Al", "emptiest_Al_site_before_it_was_emptied": {"neighbours_A": {"Cu": [2.56, 2.56, 2.56, 2.56], "Al": [2.7, 2.85, 2.85, 3.07, 3.07, 3.07, 3.07, 3.19, 3.19, 3.19, 3.19]}, "next_atom_beyond_those_A": 4.24, "Voronoi_volume_A3": 15.6}, "nearest_atom_to_that_site_now_A": 2.5, "over_the_lowest_form_eV": {"r²SCAN": 1.03}}, {"form": "D", "antisites": ["Al on Cu, 2.6 Å from the empty site", "Al on Cu, 2.6 Å from the empty site", "Cu on Al, 2.9 Å from the empty site"], "element_of_the_empty_site": "Al", "emptiest_Al_site_before_it_was_emptied": {"neighbours_A": {"Cu": [2.56, 2.56, 2.56, 2.56], "Al": [2.7, 2.85, 2.85, 3.07, 3.07, 3.07, 3.07, 3.19, 3.19, 3.19, 3.19]}, "next_atom_beyond_those_A": 4.24, "Voronoi_volume_A3": 15.6}, "nearest_atom_to_that_site_now_A": 2.0, "over_the_lowest_form_eV": {"r²SCAN": 1.03}}, {"form": "E", "antisites": ["Al on Cu, 4.2 Å from the empty site", "Cu on Al, 2.6 Å from the empty site"], "element_of_the_empty_site": "Cu", "emptiest_Cu_site_before_it_was_emptied": {"neighbours_A": {"Cu": [2.4, 2.4], "Al": [2.56, 2.56, 2.56, 2.56, 2.56, 2.56, 2.56, 2.56]}, "next_atom_beyond_those_A": 4.24, "Voronoi_volume_A3": 12.1}, "nearest_atom_to_that_site_now_A": 2.33, "over_the_lowest_form_eV": {"r²SCAN": 1.11}}, {"form": "F", "antisites": ["Al on Cu, 4.2 Å from the empty site", "Cu on Al, 4.2 Å from the empty site"], "element_of_the_empty_site": "Cu", "emptiest_Cu_site_before_it_was_emptied": {"neighbours_A": {"Cu": [2.4, 2.4], "Al": [2.56, 2.56, 2.56, 2.56, 2.56, 2.56, 2.56, 2.56]}, "next_atom_beyond_those_A": 4.24, "Voronoi_volume_A3": 12.1}, "nearest_atom_to_that_site_now_A": 2.33, "over_the_lowest_form_eV": {"r²SCAN": 1.13}}], "main_hops": [{"hop": 1, "between_forms": ["A", "A"], "atoms_that_move_A": [["Cu", 2.26]], "Cu_at_the_top": {"neighbours_A": {"Al": [2.42, 2.42, 2.42, 2.42]}, "next_atom_beyond_those_A": 3.14, "Voronoi_volume_A3": 15.7, "Bader_charge_e": -1.63}, "top_over_its_two_ends_eV": {"r²SCAN": [0.84, 0.84]}, "top_over_the_lowest_form_eV": {"r²SCAN": 0.84}}], "lowest_route_in_any_direction": {"hops_in_a_repeat": 2, "repeat_A": 4.8, "highest_hop": 1, "migration_barrier_eV": {"r²SCAN": 0.84, "PBEsol": 0.78, "RPBE": 0.66}}}], "at_the_interface": [{"defect": "the Cu vacancy", "searched": {"PET-MAD": {"starts": 794, "forms": 309, "paths": 1235}, "r²SCAN": {"forms": 26, "paths": 5, "further_tops_looked_at": 2}}, "forms": [{"form": "A", "antisites": ["Al on Cu, 2.4 Å from the empty site", "Cu on Al, 2.7 Å from the empty site"], "element_of_the_empty_site": "Cu", "emptiest_Cu_site_before_it_was_emptied": {"height_A": -3.17, "neighbours_A": {"Al": [2.42, 2.52, 2.61, 2.65, 2.71, 2.73, 2.75], "Cu": [2.44, 2.58]}, "next_atom_beyond_those_A": 3.31, "Voronoi_volume_A3": 15.8}, "nearest_atom_to_that_site_now_A": 2.2, "over_the_lowest_form_eV": {"r²SCAN": 0.0}}, {"form": "B", "emptiest_Cu_site_before_it_was_emptied": {"height_A": -3.17, "neighbours_A": {"Al": [2.42, 2.52, 2.61, 2.65, 2.71, 2.73, 2.75], "Cu": [2.44, 2.58]}, "next_atom_beyond_those_A": 3.31, "Voronoi_volume_A3": 15.8}, "nearest_atom_to_that_site_now_A": 2.21, "over_the_lowest_form_eV": {"r²SCAN": 0.09}}, {"form": "C", "antisites": ["Al on Cu, 3.8 Å from the empty site", "Cu on Al, 4.0 Å from the empty site"], "element_of_the_empty_site": "Cu", "emptiest_Cu_site_before_it_was_emptied": {"height_A": -2.53, "neighbours_A": {"Al": [2.38, 2.42, 2.48, 2.54, 2.69, 2.7], "Cu": [2.48, 2.49, 2.54]}, "next_atom_beyond_those_A": 3.08, "Voronoi_volume_A3": 12.8}, "nearest_atom_to_that_site_now_A": 2.01, "over_the_lowest_form_eV": {"r²SCAN": 0.11}}, {"form": "D", "emptiest_Cu_site_before_it_was_emptied": {"height_A": -2.53, "neighbours_A": {"Al": [2.38, 2.42, 2.48, 2.54, 2.69, 2.7], "Cu": [2.48, 2.49, 2.54]}, "next_atom_beyond_those_A": 3.08, "Voronoi_volume_A3": 12.8}, "nearest_atom_to_that_site_now_A": 2.01, "over_the_lowest_form_eV": {"r²SCAN": 0.14}}, {"form": "E", "antisites": ["Al on Cu, 2.5 Å from the empty site", "Al on Cu, 3.8 Å from the empty site", "Cu on Al, 2.4 Å from the empty site", "Cu on Al, 4.0 Å from the empty site"], "element_of_the_empty_site": "Cu", "emptiest_Cu_site_before_it_was_emptied": {"height_A": -2.53, "neighbours_A": {"Al": [2.38, 2.42, 2.48, 2.54, 2.69, 2.7], "Cu": [2.48, 2.49, 2.54]}, "next_atom_beyond_those_A": 3.08, "Voronoi_volume_A3": 12.8}, "nearest_atom_to_that_site_now_A": 1.96, "over_the_lowest_form_eV": {"r²SCAN": 0.16}}, {"form": "F", "antisites": ["Al on Cu, 2.6 Å from the empty site", "Cu on Al, 2.4 Å from the empty site"], "element_of_the_empty_site": "Cu", "emptiest_Cu_site_before_it_was_emptied": {"height_A": -3.17, "neighbours_A": {"Al": [2.42, 2.52, 2.61, 2.65, 2.71, 2.73, 2.75], "Cu": [2.44, 2.58]}, "next_atom_beyond_those_A": 3.31, "Voronoi_volume_A3": 15.8}, "nearest_atom_to_that_site_now_A": 2.35, "over_the_lowest_form_eV": {"r²SCAN": 0.16}}, {"form": "G", "antisites": ["Al on Cu, 3.8 Å from the empty site", "Al on Cu, 5.0 Å from the empty site", "Cu on Al, 4.0 Å from the empty site"], "element_of_the_empty_site": "Al", "emptiest_Al_site_before_it_was_emptied": {"height_A": -0.63, "neighbours_A": {"N": [1.98, 2.01, 2.01]}, "next_atom_beyond_those_A": 2.72, "Voronoi_volume_A3": 12.6}, "nearest_atom_to_that_site_now_A": 2.08, "over_the_lowest_form_eV": {"r²SCAN": 0.24}}, {"form": "H", "antisites": ["Al on Cu, 4.0 Å from the empty site", "Cu on Al, 5.3 Å from the empty site"], "element_of_the_empty_site": "Cu", "emptiest_Cu_site_before_it_was_emptied": {"height_A": -3.17, "neighbours_A": {"Al": [2.42, 2.52, 2.61, 2.65, 2.71, 2.73, 2.75], "Cu": [2.44, 2.58]}, "next_atom_beyond_those_A": 3.31, "Voronoi_volume_A3": 15.8}, "nearest_atom_to_that_site_now_A": 2.15, "over_the_lowest_form_eV": {"r²SCAN": 0.27}}, {"form": "I", "antisites": ["Al on Cu, 3.3 Å from the empty site", "Al on Cu, 4.8 Å from the empty site", "Cu on Al, 3.0 Å from the empty site"], "element_of_the_empty_site": "Al", "emptiest_Al_site_before_it_was_emptied": {"height_A": -0.65, "neighbours_A": {"N": [1.98, 2.01, 2.05]}, "next_atom_beyond_those_A": 2.7, "Voronoi_volume_A3": 12.7}, "nearest_atom_to_that_site_now_A": 2.11, "over_the_lowest_form_eV": {"r²SCAN": 0.35}}, {"form": "J", "antisites": ["Al on Cu, 2.5 Å from the empty site", "Al on Cu, 2.7 Å from the empty site", "Cu on Al, 2.9 Å from the empty site"], "element_of_the_empty_site": "Al", "emptiest_Al_site_before_it_was_emptied": {"height_A": -2.72, "neighbours_A": {"Cu": [2.44, 2.46, 2.46, 2.48, 2.71], "Al": [2.53, 2.68, 2.83, 2.87]}, "next_atom_beyond_those_A": 3.11, "Voronoi_volume_A3": 14.1}, "nearest_atom_to_that_site_now_A": 2.07, "over_the_lowest_form_eV": {"r²SCAN": 0.46}}, {"form": "K", "antisites": ["Al on Cu, 3.9 Å from the empty site", "Cu on Al, 2.5 Å from the empty site"], "element_of_the_empty_site": "Cu", "emptiest_Cu_site_before_it_was_emptied": {"height_A": -3.17, "neighbours_A": {"Al": [2.42, 2.52, 2.61, 2.65, 2.71, 2.73, 2.75], "Cu": [2.44, 2.58]}, "next_atom_beyond_those_A": 3.31, "Voronoi_volume_A3": 15.8}, "nearest_atom_to_that_site_now_A": 1.99, "over_the_lowest_form_eV": {"r²SCAN": 0.48}}, {"form": "L", "antisites": ["Al on Cu, 3.9 Å from the empty site", "Cu on Al, 2.6 Å from the empty site"], "element_of_the_empty_site": "Cu", "emptiest_Cu_site_before_it_was_emptied": {"height_A": -3.84, "neighbours_A": {"Cu": [2.42, 2.43, 2.54], "Al": [2.46, 2.5, 2.55, 2.55, 2.62, 2.62]}, "next_atom_beyond_those_A": 2.98, "Voronoi_volume_A3": 12.8}, "nearest_atom_to_that_site_now_A": 2.11, "over_the_lowest_form_eV": {"r²SCAN": 0.56}}], "main_hops": [{"hop": 1, "between_forms": ["B", "L"], "atoms_that_move_A": [["Cu", 2.44], ["Al", 2.17]], "Cu_at_the_top": {"height_A": -2.91, "neighbours_A": {"Cu": [2.37, 2.67], "Al": [2.41, 2.59, 2.66, 2.84, 2.86, 2.86, 2.89]}, "next_atom_beyond_those_A": 3.3, "Voronoi_volume_A3": 15.5}, "top_over_its_two_ends_eV": {"r²SCAN": [0.87, 0.4]}, "top_over_the_lowest_form_eV": {"r²SCAN": 0.96}}, {"hop": 2, "between_forms": ["B", "D"], "atoms_that_move_A": [["Cu", 2.67], ["Cu", 2.39]], "Cu_at_the_top": {"height_A": -2.8, "neighbours_A": {"Al": [2.33, 2.34, 2.35, 2.41], "Cu": [2.46, 2.67]}, "next_atom_beyond_those_A": 3.32, "Voronoi_volume_A3": 16.5}, "top_over_its_two_ends_eV": {"r²SCAN": [0.87, 0.82]}, "top_over_the_lowest_form_eV": {"r²SCAN": 0.96}}, {"hop": 3, "between_forms": ["K", "J"], "atoms_that_move_A": [["Al", 2.44]], "Al_at_the_top": {"height_A": -2.67, "neighbours_A": {"Cu": [2.3, 2.55], "Al": [2.43, 2.58, 2.76]}, "next_atom_beyond_those_A": 3.06, "Voronoi_volume_A3": 18.7}, "top_over_its_two_ends_eV": {"r²SCAN": [0.52, 0.53]}, "top_over_the_lowest_form_eV": {"r²SCAN": 1.0}}, {"hop": 4, "between_forms": ["D", "K"], "atoms_that_move_A": [["Cu", 2.5], ["Al", 2.3], ["Cu", 1.89]], "Cu_at_the_top": {"height_A": -2.79, "neighbours_A": {"Al": [2.36, 2.41, 2.43, 2.49, 2.66, 2.95], "Cu": [2.62, 2.75]}, "next_atom_beyond_those_A": 3.05, "Voronoi_volume_A3": 14.2}, "top_over_its_two_ends_eV": {"r²SCAN": [0.88, 0.54]}, "top_over_the_lowest_form_eV": {"r²SCAN": 1.02}}], "lowest_route_along_[010]": {"hops_in_a_repeat": 5, "repeat_A": {"[010]": 6.0, "[-100]": 6.0}, "highest_hop": 4, "migration_barrier_eV": {"r²SCAN": 1.02, "PBEsol": 0.96, "RPBE": 0.8}}, "lowest_route_along_[-100]": {"hops_in_a_repeat": 5, "repeat_A": {"[010]": 6.0, "[-100]": 6.0}, "highest_hop": 4, "migration_barrier_eV": {"r²SCAN": 1.02, "PBEsol": 0.96, "RPBE": 0.8}}}], "result": {"in the perfect crystal": {"migration_barrier_eV": {"r²SCAN": 0.84, "PBEsol": 0.78, "RPBE": 0.66}}, "along [010]": {"migration_barrier_eV": {"r²SCAN": 1.02, "PBEsol": 0.96, "RPBE": 0.8}}, "along [-100]": {"migration_barrier_eV": {"r²SCAN": 1.02, "PBEsol": 0.96, "RPBE": 0.8}}, "segregation_energy_eV_negative_if_bound": {"r²SCAN": -0.79, "PBEsol": -0.66, "RPBE": -0.55}, "easiest_top_over_the_lowest_state_in_the_perfect_crystal_eV": {"r²SCAN": 0.23, "PBEsol": 0.29, "RPBE": 0.25}, "easiest_direction_less_the_perfect_crystal_eV": {"r²SCAN": 0.18, "PBEsol": 0.18, "RPBE": 0.14}, "agreement": "The methods agree on the sign. In r²SCAN, PBEsol and RPBE the migration barrier is higher along the interface. They span 0.04 eV, or 22% of the largest.", "with_the_segregation_energy_counted": {"about": "That difference plus the segregation energy is the change in the activation energy of the flux that this defect carries, while it's dilute and in equilibrium with the perfect crystal. A strongly bound one soon fills its sites, and then gains less. Another defect may carry more.", "easiest_direction_less_the_perfect_crystal_eV": {"r²SCAN": -0.61, "PBEsol": -0.49, "RPBE": -0.41}, "agreement": "The methods agree on the sign. In r²SCAN, PBEsol and RPBE that flux has a lower activation energy along the interface. They span 0.20 eV, or 33% of the largest."}, "log10_rates": {"about": "The common logarithm of (kT/h) exp(−E/kT), per second, with that migration barrier as E. The prefactor is assumed, and entropies and correlation are left out, so it may be off by a few powers of ten. It's for a defect that is already there.", "at_100_C": {"easiest direction": {"r²SCAN": -0.9, "PBEsol": -0.1, "RPBE": 2.1, "spread": 3.0}, "perfect crystal": {"r²SCAN": 1.5, "PBEsol": 2.4, "RPBE": 4.0, "spread": 2.5}}, "at_400_C": {"easiest direction": {"r²SCAN": 5.5, "PBEsol": 6.0, "RPBE": 7.2, "spread": 1.7}, "perfect crystal": {"r²SCAN": 6.9, "PBEsol": 7.3, "RPBE": 8.2, "spread": 1.3}}}}, "structures": {"of": "the Cu vacancy, at the interface, relaxed in r²SCAN", "cell_A": [[6.0007, 6.0007, 0.0], [-12.0015, 6.0007, 0.0], [1.5852, -1.3009, 23.6396]], "interface_at_z_A": 11.82, "symbols": "Al Al Al Al Al Al Al Al Al Al Al Al Ta Ta Ta Ta Ta Ta Ta Ta Ta Ta Ta Ta Ta Ta Ta N N N N N N N N N N N N N N N Cu Cu Cu Cu Cu Cu Al Al Al Al Al Al Al Al Al Al Al Al Al Al Al Al Al Al Al Al Al Al Al Al Al Al Al Al Al Al Al Al Al Al Al Al Al Al Al Al Al Al Al Al Al Al Al Al N N N N N N N N N N N N N N N Ta Ta Ta Ta Ta Ta Ta Ta Ta Ta Ta Ta Ta Ta Ta N N N N N N N N N N N N N N N Ta Ta Ta Ta Ta Ta Ta Ta Ta Ta Ta Ta Ta Ta Ta N N N N N N N N N N N N N N N Al Al Al Al Al Al Al Al Al Al Cu Cu Cu Cu Cu Cu Cu Cu Cu Cu Cu Cu Cu Cu Cu Cu Cu Cu Cu Cu Cu Cu Cu Cu Cu Cu Cu Cu", "lowest_form_A": [[-5.24, 8.85, 21.99], [-6.49, 4.3, 21.97], [0.87, 7.96, 22.42], [-8.79, 6.51, 22.09], [2.43, 3.26, 22.12], [0.14, -0.3, 22.0], [-7.89, 7.92, 0.05], [3.18, 6.41, 22.01], [-6.1, 5.56, 0.12], [0.24, 5.35, 22.81], [-0.71, 2.57, 22.01], [-2.41, 8.03, 22.04], [0.44, 1.29, 19.58], [-4.74, 10.48, 19.59], [-2.38, 2.1, 19.61], [4.44, 5.27, 19.61], [-6.81, 8.51, 19.63], [-5.17, 2.9, 19.63], [1.62, 6.07, 19.62], [2.41, 3.3, 19.55], [-8.79, 6.5, 19.52], [-8.01, 3.7, 19.61], [-1.15, 6.88, 19.66], [-0.36, 4.11, 19.62], [-3.97, 7.67, 19.57], [-3.17, 4.88, 19.68], [-6.0, 5.74, 19.59], [-1.16, 0.89, 21.03], [5.71, 4.12, 21.02], [-3.94, 1.64, 20.99], [2.83, 4.85, 21.01], [3.54, 2.09, 20.93], [-0.75, 8.52, 21.18], [0.04, 5.7, 20.96], [0.85, 2.9, 20.97], [1.65, 0.09, 20.95], [-3.58, 9.21, 20.99], [-2.76, 6.54, 20.97], [-1.92, 3.66, 20.97], [-5.59, 7.36, 20.91], [-4.88, 4.52, 20.93], [-7.64, 5.35, 20.95], [-4.39, 6.07, 22.14], [-5.01, 10.53, 0.31], [-2.65, 1.96, 0.21], [1.98, 3.51, 0.37], [-4.35, 3.86, 0.34], [-2.26, 4.6, 22.76], [-7.16, 6.76, 2.31], [-3.27, 8.95, 1.66], [-3.92, 6.04, 1.73], [-5.98, 9.9, 2.42], [-1.06, 0.72, 1.76], [-8.9, 8.78, 2.42], [-10.37, 6.84, 1.03], [0.14, 4.32, 2.16], [-1.31, 6.96, 2.08], [-3.1, 2.77, 2.33], [2.29, 5.93, 1.4], [-5.95, 3.8, 2.24], [-4.15, 9.84, 4.4], [-6.09, 5.72, 4.51], [-1.2, 8.71, 4.49], [-9.24, 6.74, 4.24], [1.79, 3.92, 4.57], [5.92, 5.83, 4.39], [-7.29, 8.69, 4.56], [2.9, 6.82, 4.4], [-4.24, 3.87, 4.5], [-0.14, 5.75, 4.62], [-1.17, 2.8, 4.39], [-3.11, 6.83, 4.46], [-7.18, 6.88, 6.81], [-3.17, 8.84, 6.78], [-4.24, 5.85, 6.8], [-6.17, 9.85, 6.77], [-1.1, 0.82, 6.75], [2.84, 2.81, 6.9], [-10.19, 5.87, 6.72], [-0.08, 3.75, 6.82], [-1.24, 6.88, 6.86], [-3.04, 2.68, 6.56], [1.87, 5.73, 6.86], [-6.2, 3.9, 6.77], [-4.99, 10.66, 8.95], [-5.92, 5.6, 9.02], [-5.15, 8.89, 11.15], [5.98, 5.74, 11.2], [0.51, 1.52, 8.92], [4.12, 5.1, 8.8], [-8.83, 6.9, 9.03], [4.01, 3.68, 11.24], [0.97, 7.94, 8.28], [-0.84, 2.55, 11.26], [3.16, 6.54, 11.29], [-2.26, 4.66, 8.3], [-1.18, 0.89, 12.31], [-6.36, 10.09, 12.28], [2.01, 7.62, 12.4], [2.85, 4.87, 12.35], [-8.36, 8.08, 12.33], [-0.75, 8.46, 12.34], [0.05, 5.66, 12.39], [0.84, 2.87, 12.36], [-10.38, 6.08, 12.3], [-3.57, 9.28, 12.33], [-2.74, 6.46, 12.34], [-1.91, 3.7, 12.39], [-5.56, 7.31, 12.26], [-4.82, 4.53, 12.4], [-7.59, 5.28, 12.27], [0.42, 1.28, 13.8], [-4.77, 10.49, 13.77], [-2.39, 2.1, 13.77], [4.43, 5.29, 13.8], [-6.76, 8.49, 13.78], [-5.15, 2.88, 13.78], [1.64, 6.07, 13.83], [2.44, 3.28, 13.81], [-8.77, 6.48, 13.78], [-1.97, 9.68, 13.78], [-1.16, 6.88, 13.82], [-0.36, 4.08, 13.83], [-3.96, 7.69, 13.78], [-3.17, 4.86, 13.78], [-5.98, 5.7, 13.79], [-1.18, 0.89, 15.23], [5.63, 4.09, 15.22], [-3.97, 1.69, 15.24], [2.84, 4.89, 15.24], [3.64, 2.08, 15.22], [-0.77, 8.49, 15.24], [0.02, 5.69, 15.27], [0.83, 2.88, 15.24], [1.63, 0.08, 15.22], [-3.57, 9.29, 15.22], [-2.77, 6.48, 15.24], [-1.98, 3.69, 15.24], [-5.57, 7.3, 15.22], [-4.77, 4.49, 15.23], [-7.58, 5.28, 15.22], [0.42, 1.28, 16.69], [-4.77, 10.48, 16.68], [-2.37, 2.09, 16.7], [4.43, 5.29, 16.7], [-6.77, 8.49, 16.69], [-5.17, 2.89, 16.71], [1.63, 6.09, 16.71], [2.43, 3.29, 16.68], [-8.77, 6.48, 16.67], [-7.97, 3.68, 16.69], [-1.17, 6.89, 16.72], [-0.38, 4.09, 16.71], [-3.97, 7.68, 16.69], [-3.17, 4.89, 16.71], [-5.97, 5.69, 16.69], [-1.18, 0.89, 18.12], [5.63, 4.09, 18.12], [-3.98, 1.7, 18.14], [2.84, 4.9, 18.12], [3.63, 2.1, 18.1], [-0.77, 8.5, 18.15], [0.02, 5.7, 18.15], [0.82, 2.89, 18.11], [1.62, 0.09, 18.1], [-3.57, 9.29, 18.11], [-2.76, 6.48, 18.15], [-1.98, 3.7, 18.15], [-5.59, 7.3, 18.11], [-4.78, 4.5, 18.15], [-7.58, 5.29, 18.11], [-2.23, 7.95, 11.17], [-7.18, 6.92, 11.2], [-9.17, 4.86, 11.16], [-6.31, 4.08, 11.33], [-1.52, 5.21, 11.26], [0.51, 7.23, 11.25], [-4.36, 6.02, 11.33], [1.24, 4.47, 11.27], [-2.31, 1.9, 8.97], [2.0, 1.71, 11.28], [-8.52, 5.18, 0.71], [-5.39, 7.99, 0.74], [4.33, 4.4, 0.7], [-0.28, 2.63, 0.26], [-1.98, 4.7, 0.7], [0.57, 7.7, 0.61], [-5.08, 7.73, 3.19], [-8.1, 4.64, 3.12], [0.8, 1.97, 3.03], [3.92, 4.89, 3.21], [0.83, 7.61, 3.17], [-2.14, 4.88, 3.21], [-8.2, 4.84, 5.53], [-5.16, 7.85, 5.57], [3.87, 4.83, 5.69], [0.86, 1.82, 5.58], [-2.19, 4.81, 5.71], [0.84, 7.81, 5.69], [-5.14, 7.9, 8.02], [-8.26, 4.84, 7.98], [1.77, 5.92, 9.33], [-0.92, 6.61, 9.31], [-6.86, 3.21, 9.19], [2.36, 3.3, 9.3], [-3.47, 6.55, 9.19], [-7.07, 8.73, 9.15], [-0.18, 3.97, 9.29], [-3.3, 9.0, 9.3]], "top_of_the_easiest_route_A": [[-5.24, 8.85, 21.99], [-6.49, 4.3, 21.97], [0.87, 7.96, 22.42], [-8.79, 6.51, 22.09], [2.43, 3.26, 22.12], [0.14, -0.3, 22.0], [-7.89, 7.92, 0.05], [3.18, 6.41, 22.01], [-6.1, 5.56, 0.12], [0.24, 5.35, 22.81], [-0.71, 2.57, 22.01], [-2.41, 8.03, 22.04], [0.44, 1.29, 19.58], [-4.74, 10.48, 19.59], [-2.38, 2.1, 19.61], [4.44, 5.27, 19.61], [-6.81, 8.51, 19.63], [-5.17, 2.9, 19.63], [1.62, 6.07, 19.62], [2.41, 3.3, 19.55], [-8.79, 6.5, 19.52], [-8.01, 3.7, 19.61], [-1.15, 6.88, 19.66], [-0.36, 4.11, 19.62], [-3.97, 7.67, 19.57], [-3.17, 4.88, 19.68], [-6.0, 5.74, 19.59], [-1.16, 0.89, 21.03], [5.71, 4.12, 21.02], [-3.94, 1.64, 20.99], [2.83, 4.85, 21.01], [3.54, 2.09, 20.93], [-0.75, 8.52, 21.18], [0.04, 5.7, 20.96], [0.85, 2.9, 20.97], [1.65, 0.09, 20.95], [-3.58, 9.21, 20.99], [-2.76, 6.54, 20.97], [-1.92, 3.66, 20.97], [-5.59, 7.36, 20.91], [-4.88, 4.52, 20.93], [-7.64, 5.35, 20.95], [-4.39, 6.07, 22.14], [-5.01, 10.53, 0.31], [-2.65, 1.96, 0.21], [1.98, 3.51, 0.37], [-4.35, 3.86, 0.34], [-2.26, 4.6, 22.76], [-7.21, 6.69, 2.32], [-3.3, 8.9, 1.69], [-3.92, 6.04, 1.72], [-5.97, 9.86, 2.45], [-1.09, 0.71, 1.81], [-8.91, 8.73, 2.43], [-10.36, 6.82, 1.03], [0.14, 4.24, 2.15], [-1.31, 6.91, 2.06], [-3.15, 2.71, 2.33], [2.28, 5.9, 1.41], [-6.03, 3.76, 2.22], [-4.21, 9.71, 4.49], [-6.16, 5.61, 4.52], [-1.23, 8.63, 4.52], [-9.24, 6.68, 4.27], [1.78, 3.85, 4.57], [5.91, 5.74, 4.45], [-7.28, 8.64, 4.6], [2.86, 6.74, 4.43], [-4.31, 3.78, 4.47], [-0.14, 5.69, 4.56], [-1.2, 2.7, 4.34], [-3.16, 6.77, 4.45], [-7.36, 6.74, 6.69], [-3.16, 8.58, 6.79], [-4.26, 5.61, 6.71], [-6.1, 9.68, 6.87], [-1.14, 0.78, 6.77], [2.76, 2.74, 6.88], [-10.22, 5.83, 6.7], [-0.18, 3.7, 6.8], [-1.2, 6.66, 6.87], [-3.08, 2.66, 6.54], [1.83, 5.64, 6.88], [-6.36, 3.81, 6.89], [-5.02, 10.87, 9.0], [-5.86, 6.5, 8.9], [-5.2, 8.94, 11.24], [6.0, 5.77, 11.23], [0.55, 1.6, 8.85], [4.14, 5.09, 8.79], [-8.74, 6.92, 9.0], [4.0, 3.72, 11.24], [0.95, 7.9, 8.29], [-0.82, 2.56, 11.28], [3.18, 6.56, 11.28], [-3.09, 6.54, 9.01], [-1.17, 0.91, 12.31], [-6.37, 10.12, 12.31], [2.02, 7.64, 12.4], [2.86, 4.88, 12.36], [-8.36, 8.1, 12.33], [-0.73, 8.47, 12.33], [0.05, 5.68, 12.38], [0.84, 2.89, 12.36], [-10.36, 6.1, 12.31], [-3.54, 9.3, 12.24], [-2.75, 6.49, 12.31], [-1.91, 3.71, 12.4], [-5.56, 7.32, 12.29], [-4.83, 4.55, 12.39], [-7.56, 5.29, 12.25], [0.43, 1.3, 13.8], [-4.76, 10.5, 13.77], [-2.38, 2.12, 13.77], [4.44, 5.3, 13.8], [-6.76, 8.51, 13.79], [-5.15, 2.9, 13.77], [1.64, 6.09, 13.83], [2.44, 3.29, 13.81], [-8.77, 6.49, 13.78], [-1.96, 9.69, 13.76], [-1.16, 6.89, 13.81], [-0.36, 4.1, 13.83], [-3.96, 7.7, 13.77], [-3.17, 4.88, 13.77], [-5.97, 5.7, 13.79], [-1.17, 0.9, 15.24], [5.64, 4.1, 15.22], [-3.97, 1.7, 15.24], [2.84, 4.9, 15.24], [3.64, 2.1, 15.22], [-0.76, 8.5, 15.23], [0.03, 5.7, 15.26], [0.83, 2.89, 15.24], [1.63, 0.09, 15.22], [-3.56, 9.3, 15.21], [-2.77, 6.5, 15.23], [-1.98, 3.7, 15.24], [-5.56, 7.3, 15.22], [-4.77, 4.5, 15.22], [-7.57, 5.29, 15.22], [0.43, 1.29, 16.69], [-4.76, 10.49, 16.68], [-2.37, 2.1, 16.7], [4.44, 5.3, 16.7], [-6.76, 8.5, 16.69], [-5.17, 2.9, 16.7], [1.63, 6.1, 16.71], [2.43, 3.3, 16.69], [-8.77, 6.49, 16.67], [-7.96, 3.69, 16.68], [-1.17, 6.9, 16.72], [-0.37, 4.1, 16.71], [-3.96, 7.69, 16.68], [-3.17, 4.89, 16.71], [-5.97, 5.7, 16.69], [-1.17, 0.89, 18.12], [5.63, 4.1, 18.12], [-3.98, 1.7, 18.14], [2.84, 4.9, 18.12], [3.63, 2.1, 18.1], [-0.77, 8.5, 18.14], [0.02, 5.7, 18.15], [0.82, 2.89, 18.11], [1.62, 0.09, 18.1], [-3.57, 9.29, 18.11], [-2.76, 6.48, 18.15], [-1.98, 3.7, 18.15], [-5.58, 7.31, 18.11], [-4.78, 4.5, 18.15], [-7.58, 5.29, 18.1], [-2.3, 8.06, 11.19], [-7.18, 6.94, 11.24], [-9.13, 4.89, 11.08], [-6.29, 4.07, 11.23], [-1.54, 5.21, 11.27], [0.52, 7.24, 11.27], [-4.37, 6.02, 11.28], [1.24, 4.49, 11.26], [-2.28, 2.07, 8.98], [2.02, 1.73, 11.27], [-8.52, 5.12, 0.71], [-5.42, 7.97, 0.76], [4.34, 4.38, 0.72], [-0.27, 2.58, 0.24], [-1.97, 4.68, 0.68], [0.58, 7.7, 0.62], [-5.14, 7.66, 3.22], [-8.17, 4.58, 3.16], [0.8, 1.9, 3.06], [3.91, 4.83, 3.24], [0.81, 7.59, 3.19], [-2.17, 4.82, 3.15], [-8.26, 4.7, 5.6], [-5.21, 7.68, 5.66], [3.87, 4.75, 5.75], [0.8, 1.76, 5.59], [-2.21, 4.72, 5.55], [0.8, 7.73, 5.72], [-4.24, 8.6, 9.03], [-8.58, 4.61, 8.17], [1.83, 5.92, 9.34], [-0.72, 6.4, 9.31], [-7.11, 2.97, 9.22], [-4.71, 4.33, 8.92], [2.4, 3.3, 9.3], [-2.25, 4.51, 8.04], [-6.85, 8.77, 9.21], [-0.23, 3.93, 9.3]]}, "notes_on_the_results": {"doubts": ["For the Cu vacancy, at the interface: its highest hop along [010] moves 3 atoms at once, by 6.7 Å in all, in a cell only 8.5 Å wide, so its barrier may depend on that width.", "For the Cu vacancy, at the interface: its highest hop along [-100] moves 3 atoms at once, by 6.7 Å in all, in a cell only 8.5 Å wide, so its barrier may depend on that width."]}, "run_times": ["search for forms and paths on the learned potential PET-MAD (209 atoms): 13,099 s on 16 vCPUs (AMD EPYC).", "r²SCAN relaxations of forms, paths and saddles in the DFT code, 30 runs (209 atoms): 122 to 3,110 s each on 16 vCPUs (AMD EPYC, AMD EPYC 9755, Intel Xeon, Intel Xeon 6975P-C).", "search for forms and paths on the learned potential PET-MAD, 8 runs (95 to 209 atoms): 2 to 3,332 s each on 8 vCPUs (AMD EPYC, Intel Xeon).", "r²SCAN single point, with a search for lower electronic states, in the DFT code, 17 runs (209 to 210 atoms): 56 to 81 s each on one H100.", "PBEsol stresses of the perfect crystal, for its lattice, in the DFT code (6 atoms): 51 s on 16 vCPUs (AMD EPYC).", "PBEsol single point, with a search for lower electronic states, in the DFT code, 3 runs (209 atoms): 31 to 33 s each on one H100.", "RPBE stresses of the perfect crystal, for its lattice, in the DFT code (6 atoms): 49 s on 16 vCPUs (AMD EPYC).", "RPBE single point, with a search for lower electronic states, in the DFT code, 3 runs (209 atoms): 32 to 52 s each on one H100.", "PBEsol single point, with a search for lower electronic states, in the DFT code (210 atoms): 1,022 s on 16 vCPUs (Intel Xeon).", "RPBE single point, with a search for lower electronic states, in the DFT code (210 atoms): 638 s on 16 vCPUs (AMD EPYC).", "r²SCAN relaxations of forms, paths and saddles in the DFT code, 6 runs (95 atoms): 302 to 798 s each on 8 vCPUs (AMD EPYC, Intel Xeon).", "r²SCAN single point, with a search for lower electronic states, in the DFT code, 8 runs (95 to 96 atoms): 289 to 665 s each on 8 vCPUs (AMD EPYC).", "PBEsol single point, with a search for lower electronic states, in the DFT code, 3 runs (95 to 96 atoms): 228 to 245 s each on 8 vCPUs (AMD EPYC).", "RPBE single point, with a search for lower electronic states, in the DFT code, 3 runs (95 to 96 atoms): 230 to 287 s each on 8 vCPUs (AMD EPYC, Intel Xeon)."]}